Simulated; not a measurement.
{"what": "One Cl atom of 25 eV hits Si(100)-(2×1), with one Br on each dimer atom, along the normal, as an ion from a plasma would", "aimed_at": "a point 0.1 Å from the highest Si atom", "series": "Other records change one of the energy, the projectile, the angle, the aim and the surface.", "method": "Born–Oppenheimer dynamics on r²SCAN forces from plane-wave PAW DFT in VASP, at a cutoff of 400 eV, with the PAW files Si_GW, H_GW, Br_GW and Cl_h, the Γ point, Gaussian smearing of 0.08 eV and no dipole correction. Our script moved the atoms by velocity Verlet, with a varying time step. The slab was relaxed in r²SCAN, to forces of 0.04 eV/Å, and starts at rest, with no thermal or zero-point motion. The Cl arrives as a neutral atom with 25 eV far from the surface, and stands for an ion that has been neutralised on its way in. It starts spin-polarised, and the total spin is free to change. The atoms at the slab's back are on weak springs, with friction and a mass of at least 16 daltons, so that they take up the shock as a deep solid would. Atoms over 6.1 Å to the side of the first contact have a weaker friction, which takes up what would have spread sideways, unless the projectile has touched them or they're off their sites. Spin-polarised states are tried as atoms come loose. They're also tried every 70 steps while a bond is broken. If a trial's state is lower, and the atom or group that gains the moment is loose, that gets the difference back as motion, having been pulled back by too high a state. Otherwise the difference is lost. Whatever comes clear of the slab is taken out of the cell, and its energy is corrected for the rest of its way by calculating it and the slab apart. The run ends 60 fs after the last atom had 1 eV or was on its way out, or at a limit of time or steps. It goes on for up to 510 fs after the hardest collision while a halogen, or a projectile heavier than He, is driven in and most of the energy is potential, since it may then rebound. If a bond has changed, an atom other than H is over 2 Å from its place, or the slab has gained or lost an atom, it's then relaxed with its back held, which is a sudden quench.", "surface": "The slab was cut from the bulk crystal, with 7 atomic layers and an H-capped back. The lowest 2 layers and their H are held. For this impact it was repeated sideways, to 2 times the area and thickened by 2.7 Å of its crystal. The cell is Si₁₄₄Br₁₆H₃₂, over 236 Å², and 13.7 Å thick. Here only 64 atoms count as its back, and the rest are free.", "known_errors": "This is one trajectory, and no yield or mean. The first collision changes smoothly with the aim and the energy, but what leaves and what damage stays can change wholly with a shift of a few tenths of an Å, as a real surface's vibrations would bring. The surface is undamaged, where one under a plasma is soon disordered. The electrons stay in their ground state, so an ion's neutralisation energy and any heating of the electrons are left out. Along the part of its path that lies no more than 1 Å outside the slab, Lindhard and Scharff's formula puts the projectile's loss to them at 0.5 eV (2% of its energy), which is only a rough guide for so slow an atom. The usual cells' sizes and frictions were tested with the learned potential NEP89 and a ZBL repulsion, on 780 impacts of Ar at 25 to 75 eV on 13 surfaces, against cells of about 800 to 1,500 atoms, which for the amorphous ones were wider but no deeper. The projectile's fate was the same in 97%, and the energy that it kept differed by a mean 0.4% of the impact's. Where either cell lost an atom off its top, both lost as many in about 70%. The counts of broken bonds differed by 28% of their mean. This sort of impact hasn't been checked against measurements.", "depths": "Depths count down from the host's top, which is the highest atom of its own elements in the slab at rest, outside any loose molecule, and are negative above that. Bonds are judged by distance.", "first_atoms_near_the_line_of_flight_in_r²SCAN": [{"atom": "Br", "depth_Å": -2.1, "off_the_line_by_Å": 0.77, "bonded_to": "1 Si", "its_shortest_bond_Å": 2.22, "Bader_charge_e": -0.65}, {"atom": "Si", "depth_Å": 0.01, "off_the_line_by_Å": 0.1, "bonded_to": "3 Si and 1 Br", "its_shortest_bond_Å": 2.22, "Bader_charge_e": 0.57}, {"atom": "Si", "depth_Å": 1.21, "off_the_line_by_Å": 1.95, "bonded_to": "4 Si", "its_shortest_bond_Å": 2.35}, {"atom": "Si", "depth_Å": 4.02, "off_the_line_by_Å": 1.17, "bonded_to": "4 Si", "its_shortest_bond_Å": 2.33}], "outcome_in_r²SCAN": "The Cl is reflected, and keeps 3.14 eV (12.5% of its energy). Nothing else leaves within 603 fs. Once relaxed, atoms of the slab that have moved by over 1 Å: 2 Si and 3 Br (the deepest began level with the host's top), of which 1 took a like atom's place. The furthest move is 3.92 Å. Bonds between its remaining atoms that are broken: 2 Si–Br and 2 Si–Si. New ones: 4 Si–Br (2.24 to 2.45 Å).", "the_trajectory_in_r²SCAN": {"fs": 603, "steps": 253, "the_projectile's_greatest_depth_Å": -2.85, "its_closest_approaches_Å": {"Br": 1.5, "Si": 3.02}, "falls_to_a_lower_electronic_state": ["0.16 eV at 94 fs, of which 0.11 went back into motion"], "what_came_clear": [{"what": "Cl", "through": "the top", "clear_after_fs": 147, "kinetic_energy_far_away_eV": 3.14, "degrees_from_the_normal": 42, "turned_by_degrees": 138, "cost_of_the_rest_of_its_way_when_taken_out_eV": 0.39}], "greatest_kinetic_energy_of_one_of_the_slab's_atoms_eV": {"Si": {"in_the_trajectory": 1.1, "from_a_head-on_collision_of_two_free_atoms": 24.66}, "Br": {"in_the_trajectory": 12.75, "from_a_head-on_collision_of_two_free_atoms": 21.29}}, "where_the_energy_is_at_the_end_eV": {"the_motion_of_all_that_left": 3.14, "the_motion_of_all_that_stayed": 5.01, "potential_energy": 9.82, "taken_up_by_friction": 7.19, "lost_in_changes_of_electronic_state": 0.08, "lost_by_the_total's_error": -0.24}, "some_steps": {"columns": ["fs", "the projectile's depth, Å", "its kinetic energy, eV", "its nearest atom, Å", "the slab's kinetic energy, eV", "the potential energy, eV"], "rows": [[0.8, -5.86, 25.29, "Br 3.84", 0.0, -0.29], [6.1, -5.23, 25.35, "Br 3.23", 0.0, -0.35], [11.5, -4.6, 25.34, "Br 2.62", 0.0, -0.32], [16.9, -3.97, 23.88, "Br 2.03", 0.01, 1.12], [22.9, -3.36, 12.97, "Br 1.54", 1.2, 10.89], [25.2, -3.2, 8.28, "Br 1.50", 4.09, 12.75], [31.7, -3.01, 10.11, "Br 1.96", 11.97, 2.88], [40.2, -2.9, 9.87, "Br 2.17", 13.26, 1.87], [66.3, -3.24, 3.51, "Br 2.35", 18.48, 3.1], [96.0, -4.21, 3.53, "Br 3.27", 13.22, 8.25], [110.3, -4.71, 3.54, "Br 3.39", 11.2, 10.25], [139.1, -5.69, 3.52, "Br 3.92", 10.41, 10.78], [180.0, null, null, null, 5.87, 15.3], [600.0, null, null, null, 4.98, 9.9]]}}, "the_hardest_collision": {"about": "The step with the greatest force on the projectile, before anything had left. Its potential energy counts from the slab at rest and the projectile far away, and is a single point in each method on r²SCAN's structures. ", "fs": 25.2, "depth_Å": -3.2, "nearest_atom": "Br", "distance_Å": 1.5, "r²SCAN_force_eV_per_Å": 56.0, "the_projectile's_kinetic_energy_eV": 8.28, "potential_energy_eV": {"r²SCAN": 12.75, "r²SCAN+rVV10": 12.61, "PBEsol": 11.85, "RPBE": 13.03}, "the_methods'_spread": "1.18 eV, which is 5% of the impact's energy"}, "afterwards": {"about": "The slab was relaxed in r²SCAN to forces of 0.06 eV/Å, which can leave a few tenths of an eV of strain. The lasting energy is that of this slab, and of each atom or group that was taken out, relaxed and at rest, over the untouched slab's and the free projectile's. The other methods' are single points on r²SCAN's structures. One k-point couples the damage to its periodic images, so each method's value includes +0.17 eV, by which a shifted 2×2 mesh changes r²SCAN's on the same structures.", "lasting_energy_eV (negative is downhill)": {"r²SCAN": 3.81, "r²SCAN+rVV10": 3.69, "PBEsol": 3.22, "RPBE": 3.85}, "methods_on_its_sign": "they agree", "starting_places_with_no_like_atom_within_1_Å": "2 Si and 2 Br", "the_furthest_moves_of_over_1_Å": ["Br from -3.31 3.18 2.10 to -0.52 0.43 2.09", "Br from -0.61 0.48 2.10 to -3.38 1.74 0.49", "Br from 4.83 -4.96 2.10 to 6.27 -5.96 1.64", "Si from -3.82 3.69 0.00 to -2.43 3.89 1.13", "Si from 5.34 -5.47 -0.01 to 4.64 -4.68 0.30"]}, "starting_structure": {"about": "36 atoms at and beneath the first contact, relaxed in r²SCAN. All places are in Cartesian Å, with x and y from the aim, and z from the host's top. The line of flight crosses x = y = 0 at z = -0.01.", "cell": [[10.872, 10.872, 0.0], [-10.872, 10.872, 0.0], [0.0, 0.0, 27.7]], "r²SCAN_gap_on_these_k-points_eV": 1.2, "atoms": ["Br -0.61 0.48 2.10", "Br 2.13 -2.26 2.10", "Br 2.12 3.19 2.10", "Br -3.32 -2.24 2.10", "Br -3.31 3.18 2.10", "Br 4.85 0.46 2.10", "Br -0.59 -4.98 2.10", "Si -0.09 -0.03 -0.01", "Si 1.61 -1.74 0.00", "Si 2.62 2.68 -0.01", "Si -2.81 -2.75 -0.01", "Si 4.33 0.98 0.00", "Si -1.10 -4.46 0.00", "Si -3.82 3.69 0.00", "Si 3.41 -0.82 -1.20", "Si 0.69 -3.54 -1.20", "Si -2.02 4.61 -1.20", "Si -4.74 1.90 -1.20", "Si 0.83 1.76 -1.21", "Si -1.89 -0.96 -1.21", "Si 3.55 4.48 -1.21", "Si -4.61 -3.67 -1.21", "Si -0.60 3.19 -2.45", "Si -3.32 0.47 -2.45", "Si 4.84 -2.25 -2.45", "Si 2.12 -4.96 -2.45", "Si 2.12 0.47 -2.69", "Si -0.59 -2.25 -2.69", "Si -1.96 1.83 -3.84", "Si 0.76 4.55 -3.84", "Si -4.67 -0.89 -3.84", "Si 3.48 1.83 -4.02", "Si -1.95 -3.61 -4.02", "Si 0.76 -0.89 -4.02", "Si -0.62 0.49 -5.29", "Si 2.15 -2.28 -5.29"]}, "run_times": ["r²SCAN relaxation in VASP (192 atoms): 1,240 s on 32 vCPUs (AMD EPYC).", "single points of a free atom or molecule in VASP, in several spin states (r²SCAN) (1 atoms): 28 s on 16 vCPUs (AMD EPYC).", "a leg of a r²SCAN trajectory in VASP, 10 runs (193 atoms): 2,252 to 10,913 s each on 32 vCPUs (AMD EPYC, Intel Xeon).", "single points in VASP (r²SCAN, r²SCAN+rVV10, PBEsol, RPBE), 3 runs (192 to 193 atoms): 563 to 854 s each on 32 vCPUs (AMD EPYC, Intel Xeon).", "single points of a free atom or molecule in VASP, in several spin states (r²SCAN, r²SCAN+rVV10, PBEsol, RPBE) (1 atoms): 68 s on 16 vCPUs (AMD EPYC).", "r²SCAN relaxation in VASP, after an impact (192 atoms): 1,791 s on 32 vCPUs (AMD EPYC).", "single point in VASP (r²SCAN), 2 runs (192 atoms): 401 to 621 s each on 32 vCPUs (AMD EPYC, Intel Xeon).", "r²SCAN single point in VASP, with Bader's charges by critic2 (192 atoms): 284 s on 32 vCPUs (AMD EPYC)."]}